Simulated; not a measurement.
{"material": "R-3c AlF₃(11-20) on C2/c Bi₂Se₃O₁₀(110)", "family": "junctions of semiconductors and insulators", "design": {"substrate": "Bi2Se3O10", "film": "AlF3", "fit": 1}, "method": "One abrupt interface between two stoichiometric slabs in vacuum, at 0 K, with the film strained to the substrate. Indices are on the axes of each space group's standard setting. Each crystal was relaxed beforehand in r²SCAN+rVV10 in VASP. The learned potential PET-MAD ranked its faces and endings, and with D3 chose the arrangement, and but for magnetic metals and some other magnets set the film's thinning and inner displacements and each slab's far face, which DFT holds as they are. r²SCAN+rVV10 in our DFT code (PAW, 480 eV, dipole correction) relaxed up to 6 Å on each side of the interface, and the same atoms of each slab alone, for up to three pairs of endings. The values are those of the pair with the highest work of separation less the cost of its two cuts, which is the potential's less what the bare slabs gain in DFT. Band edges are those of the unstrained bulk crystals in HSE06, plus any spin–orbit shift, lined up by the atoms' potentials in each slab's middle, and followed to the interface along any field there. The spin–orbit shifts of Bi₂Se₃O₁₀ are HSE06's own, on that build. They're how far the whole zone's edges move, against the mean potential, when the coupling is turned on.", "check_against_measurements": {"summary": "The valence offsets were compared with published measurements on 103 pairs, whatever face was measured, and the conduction offsets on 40, many of them derived from measured gaps. They were 0.91 and 0.93 eV off (root mean square). Half of the valence offsets were within 0.38 eV, but 19 missed by over 1 eV, and the worst by 3.9 eV. Sorted afterwards, those with a face that is said to be made neutral by a partly filled plane, or with a warning of a field, did no better than predicting no change, and those with a gap of over 6 eV were about 1.2 eV off. The work and the dipole are unchecked. About a fifth of the library was added after this comparison: most of its magnets, ordered alloys and semimetals, every crystal of over 24 atoms, and those with Pr, Nd or a noble gas.", "properties": {"valence offset": {"bar": "missed, with a mean error in a change of 0.92 eV, against a bar of 0.35 and 1.76 for predicting no change", "least_change_taken_as_resolved": "0.95 eV"}, "conduction offset": {"bar": "missed, with a mean error in a change of 0.70 eV, against a bar of 0.35 and 1.42 for predicting no change", "least_change_taken_as_resolved": "0.95 eV"}}}, "known_limit": "Our DFT code often warns that a k-mesh, which is shifted off Γ, lacks the crystal's symmetry. For 107 bulk crystals with that warning, the HSE06 gaps were within 0.1 eV of VASP's. Its effect on the slabs is untested.", "warnings": ["Only those faces of Bi₂Se₃O₁₀ that have small cells were tried, so it may have one of lower energy.", "Nothing tests how far the two crystals would react in time, or whether this interface could be grown. Other faces, endings or oxygen contents can give very different values."], "caution": "Some of these results are doubtful; see the notes after them.", "substrate": {"formula": "Bi2Se3O10", "space_group": "C2/c", "lattice_lengths_A": [15.754, 7.417, 8.029], "face": "(110)", "cells_in_the_ending": 1, "outer_planes_before_relaxing": "O, O at 0.3 Å, Se at 0.6 Å, O at 1.0 Å (the cut goes through a plane of O₂, and leaves it partly filled, with O)", "on_the_relaxed_bare_face": "each element's outermost atom lies at a depth of 0.0 Å for O, 0.4 Å for Se and 1.9 Å for Bi", "hse06_gap_eV": 4.45, "r2scan_rvv10_gap_without_spin_orbit_coupling_eV": 3.95, "spin_orbit_coupling_included": true, "bare_ionisation_energy_eV": 7.98, "bare_electron_affinity_eV": 3.53}, "film": {"formula": "AlF3", "space_group": "R-3c", "lattice_lengths_A": [4.795, 4.795, 12.48], "face": "(11-20)", "cells_in_the_ending": 1, "outer_planes_before_relaxing": "F₂, F at 0.5 Å, Al₂ at 1.0 Å, F at 1.4 Å", "on_the_relaxed_bare_face": "each element's outermost atom lies at a depth of 0.0 Å for F and 1.3 Å for Al", "note": "The lattice lengths are the unstrained crystal's, and the bare levels the strained film's.", "hse06_gap_eV": 10.75, "r2scan_rvv10_gap_without_spin_orbit_coupling_eV": 9.22, "spin_orbit_coupling_included": false, "bare_ionisation_energy_eV": 13.62, "bare_electron_affinity_eV": 2.87}, "fit": "2 cells of AlF₃(11-20) on 1 of Bi₂Se₃O₁₀(110), with [1-100] along [001], in 65.5 Å² and 218 atoms; the film is strained by −0.3% and −4.9% in the plane and +1.1% along its normal", "values": {"valence_offset_eV": -3.49, "conduction_offset_eV": 2.81, "work_of_separation_J_per_m2": 0.76, "shortest_distance_across_A": 1.85, "interface_dipole_eV": 2.15, "alignment": "straddling (type I), with the lower conduction edge in Bi₂Se₃O₁₀ and the higher valence edge in Bi₂Se₃O₁₀"}, "standard_errors": {}, "definitions": {"valence_offset_eV": "The film's valence edge less the substrate's.", "conduction_offset_eV": "The film's conduction edge less the substrate's.", "work_of_separation_J_per_m2": "The energy to part the interface into two relaxed slabs, with the film still strained.", "shortest_distance_across_A": "The shortest distance between an atom of the substrate and one of the film.", "interface_dipole_eV": "How far joining raises the film's levels against the substrate's, from where a common vacuum level puts them."}, "search": ["the learned potential PET-MAD, with D3's dispersion, relaxed 32 placings, and has a work of separation of 0.74 J/m² for this one", "Bi₂Se₃O₁₀ ends, before relaxing and in one cell of its face, in O, O at 0.3 Å, Se at 0.6 Å, O at 1.0 Å (the cut goes through a plane of O₂, and leaves it partly filled, with O)", "AlF₃ ends, before relaxing and in one cell of its face, in F₂, F at 0.5 Å, Al₂ at 1.0 Å, F at 1.4 Å"], "other_endings": [], "bonding": "shortest distance across 1.85 Å (Al–O, the film's atom first); contacts within 1.17 times their covalent radii and 0.7 Å of both atoms' shortest: Al–O 3.1 per nm² at 1.85–1.90 Å", "structure": {"cell_A": [[8.029, 0.0, 0.0], [-3.039, 8.159, 0.0], [0.0, 0.0, 53.76]], "symbols": "O O Se O Bi Se O O O O Se O O O Bi Bi O O O Se O O O O Se Bi O Se O O O O Se O Bi Se O O O O Se O O O Bi Bi O O O Se O O O O Se Bi O Se O O O O Se O Bi Se O O O O Se O O O Bi Bi O O O Se O O O O Se Bi O Se O O F F F Al Al F F F F F F Al Al F F F F F F Al Al F F F F F F Al Al F F F F F F Al Al F F F F F F Al Al F F F F F F Al Al F F F F F F Al Al F F F F F F Al Al F F F F F F Al Al F F F F F F Al Al F F F F F F Al Al F F F F F F Al Al F F F F F F Al Al F F F F F F Al Al F F F F F F Al Al F F F", "substrate_atoms": 90, "positions_from_the_learned_potential_A": [[6.15, 3.97, 6.86], [0.62, 4.83, 7.47], [-0.94, 5.34, 7.28], [3.28, 4.72, 8.13], [5.01, 3.43, 8.73], [2.95, 6.4, 8.29], [4.54, 0.77, 8.63], [4.47, 6.99, 8.72], [-1.12, 8.04, 8.63], [-1.41, 5.19, 9.02], [3.08, 0.8, 9.35], [7.12, 2.33, 9.41], [2.67, 2.4, 9.36], [2.06, 6.28, 9.77], [1.12, 4.25, 9.93], [-2.17, 6.79, 10.44], [4.74, 4.76, 10.73], [7.16, 0.13, 11.09], [3.02, 0.24, 10.91], [7.0, 1.76, 10.97], [-0.06, 5.46, 11.52], [0.16, 2.53, 11.79], [2.41, 4.17, 11.84], [5.48, 2.01, 11.55], [4.01, 4.43, 12.28], [1.8, 7.69, 12.35], [3.91, 6.11, 12.79], [-0.03, 4.95, 13.19], [-1.82, 8.02, 13.2], [-1.69, 5.17, 13.51], [3.64, 1.03, 13.52], [0.73, 6.35, 13.82], [1.98, 1.26, 13.83], [6.07, 0.1, 14.23], [5.1, 6.66, 14.65], [6.0, 1.76, 14.82], [4.35, 4.23, 15.16], [-0.37, 1.88, 15.19], [1.61, 3.77, 15.4], [2.06, 0.76, 15.52], [2.98, 4.41, 16.07], [-1.12, 5.97, 16.11], [2.9, 6.05, 16.27], [5.24, 1.45, 16.32], [1.08, 7.64, 16.57], [0.87, 1.93, 17.06], [4.74, 8.13, 17.31], [-0.95, 3.53, 17.36], [3.07, 3.6, 17.52], [-1.03, 5.17, 17.56], [2.93, 0.66, 18.11], [0.34, 5.8, 18.23], [2.32, 7.69, 18.45], [5.63, 5.34, 18.47], [3.98, 7.81, 18.81], [4.88, 2.91, 18.98], [6.95, 1.32, 19.4], [3.01, 0.16, 19.8], [1.22, 3.23, 19.81], [1.35, 0.38, 20.11], [3.64, 4.4, 20.12], [3.77, 1.56, 20.43], [1.98, 4.63, 20.44], [6.07, 3.47, 20.84], [0.12, 1.86, 21.27], [5.97, 5.13, 21.43], [4.42, 7.54, 21.87], [-0.41, 5.34, 21.8], [1.7, 7.03, 22.11], [2.03, 4.13, 22.12], [3.04, 7.76, 22.75], [1.91, 1.06, 22.66], [5.88, 1.24, 22.59], [5.27, 4.78, 22.96], [4.16, 2.78, 23.11], [0.82, 5.32, 23.63], [-0.05, 3.21, 23.79], [-1.0, 6.92, 24.13], [3.16, 7.19, 24.28], [1.91, 0.43, 24.19], [3.28, 4.32, 24.74], [3.29, 1.08, 24.82], [5.51, 2.61, 24.83], [0.52, 0.62, 25.02], [-0.94, 3.04, 25.26], [5.13, 6.02, 25.55], [-1.08, 4.76, 25.51], [3.07, 3.53, 26.28], [1.97, 4.59, 26.97], [4.6, 4.18, 26.94], [5.26, 5.03, 46.8], [4.33, 7.94, 46.9], [-0.42, 4.55, 46.03], [3.48, 7.61, 45.53], [-1.86, 5.5, 45.51], [4.84, 6.57, 44.88], [-0.74, 6.66, 44.74], [-0.12, 2.38, 44.75], [1.1, 4.5, 44.05], [6.09, 4.54, 44.03], [3.59, 4.53, 43.66], [4.95, 3.49, 43.16], [2.22, 5.55, 43.17], [6.35, 2.47, 42.67], [3.29, 6.63, 42.25], [-1.67, 6.5, 42.25], [5.11, 4.46, 41.65], [7.58, 0.5, 41.65], [-0.43, 4.52, 41.25], [3.45, 7.58, 40.73], [-1.82, 5.54, 40.73], [4.83, 6.56, 40.22], [-0.72, 6.59, 39.8], [-0.15, 2.45, 39.8], [1.1, 4.49, 39.23], [6.06, 4.55, 39.24], [3.58, 4.52, 38.82], [4.97, 3.5, 38.31], [2.2, 5.54, 38.31], [6.35, 2.48, 37.79], [3.29, 6.59, 37.37], [-1.67, 6.53, 37.38], [5.12, 4.49, 36.81], [7.58, 0.47, 36.81], [-0.43, 4.52, 36.4], [3.45, 7.58, 35.88], [-1.82, 5.54, 35.88], [4.83, 6.56, 35.37], [-0.72, 6.59, 34.95], [-0.15, 2.45, 34.96], [1.1, 4.49, 34.39], [6.06, 4.55, 34.39], [3.58, 4.52, 33.98], [4.97, 3.5, 33.46], [2.2, 5.54, 33.46], [6.34, 2.48, 32.94], [3.3, 6.6, 32.53], [-1.65, 6.5, 32.51], [5.09, 4.46, 31.95], [7.58, 0.49, 31.94], [-0.45, 4.51, 31.52], [3.44, 7.57, 31.02], [-1.85, 5.49, 31.01], [4.84, 6.56, 30.51], [-0.74, 6.49, 30.05], [-0.13, 2.51, 30.12], [1.13, 4.54, 29.49], [6.0, 4.55, 29.44], [3.55, 4.53, 29.22], [-0.56, 7.52, 28.67], [-0.27, 1.53, 28.7], [0.86, 6.7, 28.01], [3.49, 6.61, 27.61], [-1.5, 6.99, 27.3], [2.77, 0.95, 46.8], [1.84, 3.86, 46.9], [5.12, 0.47, 46.03], [0.99, 3.53, 45.53], [3.67, 1.42, 45.51], [2.35, 2.49, 44.88], [4.79, 2.58, 44.74], [2.37, 6.46, 44.75], [6.63, 0.42, 44.05], [3.59, 0.46, 44.03], [1.09, 0.45, 43.66], [-0.58, 7.57, 43.16], [-0.28, 1.47, 43.17], [0.81, 6.55, 42.67], [0.8, 2.55, 42.25], [3.86, 2.42, 42.25], [2.62, 0.38, 41.65], [2.05, 4.58, 41.65], [5.1, 0.44, 41.25], [0.95, 3.5, 40.73], [3.72, 1.46, 40.73], [2.33, 2.48, 40.22], [4.81, 2.51, 39.8], [2.35, 6.53, 39.8], [6.64, 0.41, 39.23], [3.57, 0.47, 39.24], [1.09, 0.44, 38.82], [-0.57, 7.58, 38.31], [-0.3, 1.46, 38.31], [0.81, 6.56, 37.79], [0.8, 2.51, 37.37], [3.87, 2.45, 37.38], [2.62, 0.41, 36.81], [2.05, 4.55, 36.81], [5.1, 0.44, 36.4], [0.95, 3.5, 35.88], [3.72, 1.46, 35.88], [2.33, 2.48, 35.37], [4.81, 2.51, 34.95], [2.35, 6.53, 34.96], [6.64, 0.41, 34.39], [3.57, 0.47, 34.39], [1.09, 0.44, 33.98], [-0.57, 7.58, 33.46], [-0.3, 1.46, 33.46], [0.82, 6.56, 32.94], [0.79, 2.55, 32.52], [3.85, 2.43, 32.57], [2.61, 0.39, 31.96], [2.07, 4.59, 31.95], [5.1, 0.42, 31.57], [0.99, 3.57, 31.0], [3.72, 1.46, 31.06], [2.35, 2.48, 30.53], [4.88, 2.51, 30.23], [2.36, 6.57, 30.05], [6.68, 0.41, 29.5], [3.54, 0.4, 29.61], [1.1, 0.41, 29.15], [4.84, 3.39, 28.64], [2.29, 5.62, 28.48], [6.3, 2.41, 28.09], [0.66, 2.06, 27.41], [3.68, 2.22, 28.08]], "relaxed_positions_A": [[6.15, 3.97, 6.86], [0.62, 4.83, 7.47], [-0.94, 5.34, 7.28], [3.28, 4.72, 8.13], [5.01, 3.43, 8.73], [2.95, 6.4, 8.29], [4.54, 0.77, 8.63], [4.47, 6.99, 8.72], [-1.12, 8.04, 8.63], [-1.41, 5.19, 9.02], [3.08, 0.8, 9.35], [7.12, 2.33, 9.41], [2.67, 2.4, 9.36], [2.06, 6.28, 9.77], [1.12, 4.25, 9.93], [-2.17, 6.79, 10.44], [4.74, 4.76, 10.73], [7.16, 0.13, 11.09], [3.02, 0.24, 10.91], [7.0, 1.76, 10.97], [-0.06, 5.46, 11.52], [0.16, 2.53, 11.79], [2.41, 4.17, 11.84], [5.48, 2.01, 11.55], [4.01, 4.43, 12.28], [1.8, 7.69, 12.35], [3.91, 6.11, 12.79], [-0.03, 4.95, 13.19], [-1.82, 8.02, 13.2], [-1.69, 5.17, 13.51], [3.64, 1.03, 13.52], [0.73, 6.35, 13.82], [1.98, 1.26, 13.83], [6.07, 0.1, 14.23], [5.1, 6.66, 14.65], [6.0, 1.76, 14.82], [4.35, 4.23, 15.16], [-0.37, 1.88, 15.19], [1.61, 3.77, 15.4], [2.06, 0.76, 15.52], [2.98, 4.41, 16.07], [-1.12, 5.97, 16.11], [2.9, 6.05, 16.27], [5.24, 1.45, 16.32], [1.08, 7.64, 16.57], [0.87, 1.93, 17.06], [4.74, 8.13, 17.31], [-0.95, 3.53, 17.36], [3.07, 3.6, 17.52], [-1.03, 5.17, 17.56], [2.93, 0.66, 18.11], [0.34, 5.8, 18.23], [2.32, 7.69, 18.45], [5.63, 5.34, 18.47], [3.98, 7.81, 18.81], [4.88, 2.91, 18.98], [6.95, 1.32, 19.4], [3.01, 0.16, 19.8], [1.22, 3.23, 19.81], [1.35, 0.38, 20.11], [3.64, 4.4, 20.12], [3.77, 1.56, 20.43], [1.98, 4.63, 20.44], [6.07, 3.47, 20.84], [0.13, 1.86, 21.26], [5.98, 5.13, 21.42], [4.44, 7.55, 21.86], [-0.4, 5.34, 21.79], [1.73, 7.02, 22.1], [2.03, 4.13, 22.12], [3.06, 7.75, 22.75], [1.93, 1.08, 22.65], [5.89, 1.23, 22.6], [5.28, 4.79, 22.95], [4.17, 2.78, 23.11], [0.82, 5.32, 23.62], [-0.04, 3.22, 23.8], [-1.0, 6.93, 24.1], [3.19, 7.17, 24.27], [1.93, 0.43, 24.17], [3.28, 4.31, 24.73], [3.32, 1.07, 24.79], [5.53, 2.61, 24.82], [0.55, 0.63, 25.01], [-0.94, 3.05, 25.27], [5.13, 6.02, 25.55], [-1.08, 4.77, 25.52], [3.05, 3.51, 26.28], [1.96, 4.59, 26.96], [4.59, 4.16, 26.92], [5.25, 5.02, 46.8], [4.33, 7.93, 46.9], [-0.42, 4.54, 46.02], [3.48, 7.6, 45.52], [-1.86, 5.49, 45.5], [4.83, 6.57, 44.87], [-0.75, 6.65, 44.73], [-0.13, 2.38, 44.74], [1.09, 4.5, 44.05], [6.08, 4.53, 44.02], [3.58, 4.52, 43.65], [4.95, 3.48, 43.15], [2.21, 5.55, 43.16], [6.34, 2.47, 42.66], [3.29, 6.62, 42.24], [-1.67, 6.49, 42.24], [5.11, 4.46, 41.64], [7.58, 0.49, 41.65], [-0.44, 4.52, 41.24], [3.44, 7.57, 40.72], [-1.82, 5.53, 40.72], [4.82, 6.55, 40.21], [-0.73, 6.59, 39.79], [-0.15, 2.44, 39.79], [1.1, 4.48, 39.23], [6.05, 4.55, 39.23], [3.58, 4.52, 38.82], [4.96, 3.49, 38.3], [2.19, 5.53, 38.3], [6.34, 2.47, 37.78], [3.29, 6.59, 37.37], [-1.67, 6.52, 37.37], [5.11, 4.48, 36.8], [7.57, 0.47, 36.81], [-0.44, 4.52, 36.39], [3.44, 7.57, 35.87], [-1.82, 5.53, 35.88], [4.82, 6.55, 35.36], [-0.73, 6.59, 34.94], [-0.15, 2.44, 34.95], [1.1, 4.48, 34.38], [6.05, 4.55, 34.38], [3.58, 4.52, 33.97], [4.96, 3.49, 33.45], [2.19, 5.53, 33.45], [6.34, 2.48, 32.93], [3.3, 6.59, 32.52], [-1.65, 6.49, 32.49], [5.09, 4.45, 31.94], [7.57, 0.48, 31.94], [-0.45, 4.5, 31.51], [3.44, 7.56, 31.02], [-1.86, 5.48, 31.0], [4.83, 6.55, 30.51], [-0.74, 6.48, 30.04], [-0.14, 2.49, 30.12], [1.12, 4.52, 29.47], [5.98, 4.54, 29.43], [3.54, 4.51, 29.21], [-0.57, 7.52, 28.67], [-0.28, 1.51, 28.7], [0.86, 6.7, 28.01], [3.49, 6.58, 27.62], [-1.5, 6.99, 27.3], [2.76, 0.94, 46.8], [1.83, 3.85, 46.9], [5.11, 0.46, 46.02], [0.98, 3.52, 45.52], [3.67, 1.41, 45.5], [2.34, 2.49, 44.87], [4.78, 2.58, 44.73], [2.37, 6.45, 44.74], [6.63, 0.42, 44.05], [3.59, 0.45, 44.02], [1.09, 0.44, 43.65], [-0.59, 7.56, 43.15], [-0.28, 1.47, 43.16], [0.81, 6.55, 42.66], [0.79, 2.54, 42.24], [3.86, 2.41, 42.24], [2.61, 0.38, 41.64], [2.05, 4.57, 41.65], [5.1, 0.44, 41.24], [0.95, 3.49, 40.72], [3.71, 1.46, 40.72], [2.33, 2.47, 40.21], [4.81, 2.51, 39.79], [2.34, 6.52, 39.79], [6.63, 0.4, 39.23], [3.56, 0.47, 39.23], [1.08, 0.44, 38.82], [-0.57, 7.57, 38.3], [-0.3, 1.46, 38.3], [0.81, 6.55, 37.78], [0.79, 2.51, 37.37], [3.86, 2.44, 37.37], [2.62, 0.4, 36.8], [2.04, 4.55, 36.81], [5.1, 0.44, 36.39], [0.95, 3.49, 35.87], [3.71, 1.46, 35.88], [2.33, 2.47, 35.36], [4.81, 2.51, 34.94], [2.34, 6.52, 34.95], [6.63, 0.4, 34.38], [3.56, 0.47, 34.38], [1.08, 0.44, 33.97], [-0.57, 7.57, 33.45], [-0.3, 1.46, 33.45], [0.81, 6.55, 32.93], [0.78, 2.54, 32.51], [3.85, 2.42, 32.56], [2.61, 0.39, 31.96], [2.05, 4.58, 31.94], [5.1, 0.41, 31.56], [0.99, 3.55, 31.0], [3.72, 1.45, 31.06], [2.34, 2.48, 30.53], [4.88, 2.5, 30.22], [2.36, 6.55, 30.05], [6.68, 0.39, 29.5], [3.54, 0.4, 29.61], [1.09, 0.39, 29.16], [4.84, 3.37, 28.64], [2.28, 5.6, 28.48], [6.3, 2.4, 28.09], [0.66, 2.02, 27.41], [3.67, 2.21, 28.07]], "largest_force_eV_per_A": 0.093}, "notes_on_the_results": {"warnings": ["Bi₂Se₃O₁₀'s bare levels, and so the dipole, are those of its partly filled plane, and may be far from a real surface's. So may the line-up, where the crystals hardly bond.", "The comparison with measurements had no search of the whole zone, and took every spin–orbit shift from r²SCAN, so it doesn't test how the edges of Bi₂Se₃O₁₀ are found here."]}, "run_times": ["structure search with the learned potential PET-MAD and D3 (218 atoms): 835 s on 16 vCPUs (Intel Xeon).", "r²SCAN+rVV10 potentials and edges of a bulk crystal in our DFT code, 2 runs (8 to 30 atoms): 9 to 12 s each on 16 vCPUs (AMD EPYC).", "HSE06 band edges of a bulk crystal in our DFT code (30 atoms): 10 s on 60 vCPUs (AMD EPYC).", "HSE06 band edges of a bulk crystal in our DFT code (8 atoms): 10 s on 16 vCPUs (Intel Xeon).", "r²SCAN+rVV10 relaxation of a slab in our DFT code, 3 runs (90 to 218 atoms): 59 to 655 s each on 16 vCPUs (AMD EPYC).", "r²SCAN+rVV10 single point of a slab in our DFT code, 3 runs (90 to 218 atoms): 72 to 293 s each on 16 vCPUs (AMD EPYC).", "HSE06 band edges of Bi₂Se₃O₁₀, at listed points and over the zone, in our DFT code (30 atoms): 31 s on 16 vCPUs (Intel Xeon).", "HSE06 band edges of Bi₂Se₃O₁₀ over the zone, without and with spin–orbit coupling, each started from r²SCAN, in our DFT code (30 atoms): 659 s on 16 vCPUs (Intel Xeon).", "HSE06 band edges of AlF₃, at listed points and over the zone, in our DFT code (8 atoms): 11 s on 16 vCPUs (AMD EPYC)."]}